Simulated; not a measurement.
{"formula": "Na2Hg(SO4)2", "space_group": "C2/c", "property": "Bader charges", "method": {"name": "r²SCAN, with Bader's analysis of the density", "program": "our DFT code", "known_error": "In our tests on over 100 crystals, our DFT code's and VASP's mean charges of an element differed by 0.01 e in the median, and by about 0.3 e at most, in perchlorates, where our DFT code's match a calculation with all the electrons."}, "notes": ["Sites are numbered by element in the order of the structure's list, and are given only where an element's atoms differ by 0.05 e or more.", "A Bader charge is not an oxidation state: in a salt it's usually smaller, and in an alloy it also counts how the atoms share the space.", "Our own script averages the atoms' charges, and gives any maximum of the density on a bond between two like atoms of a non-metal or metalloid to those atoms.", "The values leave out spin–orbit coupling.", "The remaining notes are on the crystal's structure and ground state.", "The gap in r²SCAN is typically 20 to 30% too narrow, by our tests."], "values": {"mean_charges_e": {"Na": 0.91, "Hg": 1.31, "S": 4.05, "O": -1.4}, "charges_of_unlike_sites_e": {"O1": -1.45, "O2": -1.41, "O3": -1.37, "O4": -1.38}, "mean_basin_volumes_Å3": {"Na": 8.9, "Hg": 17.5, "S": 3.5, "O": 15.5}}, "structure": {"cell": {"a": 10.006, "b": 8.318, "c": 8.688, "beta": 112.84}, "sites": [["Na", "8f", 0.1368, 0.0607, 0.4422], ["Hg", "4e", 0, 0.5613, 0.25], ["S", "8f", 0.1957, 0.2834, 0.1956], ["O", "8f", 0.123, 0.1276, 0.139], ["O", "8f", 0.1522, 0.4053, 0.0622], ["O", "8f", 0.1433, 0.2321, 0.7333], ["O", "8f", 0.1567, 0.3417, 0.3368]], "relaxed_in": "r²SCAN", "starting_structure": "a guess, made by putting other elements into another crystal's structure, and relaxing or resizing it with learned potentials"}, "ground_state": {"method": "r²SCAN", "program": "our DFT code", "energy_above_hull_meV_per_atom": 0, "magnetic_order": "none"}, "run_times": {"this_property": ["Our DFT code, r²SCAN single point with Bader charges (26 atoms, 147 k-points): 15 s on 16 vCPUs (Intel Xeon)."]}}